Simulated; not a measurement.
{"reaction": "SiCl(CH3)3 + Si(OH)2(OSiH3)2 → Si(CH3)3(OSi(OH)(OSiH3)2) + HCl", "site": "Si(OH)2(OSiH3)2 stands for a geminal silanol. The surface is silica.", "what": "Exchange. It breaks Si–Cl and H–O, and makes Si–O and H–Cl.", "about": "In area-selective deposition, unwanted growth often starts at a few sites or flaws of the surface that should stay bare. This is one first reaction at such a site, of a precursor, a fragment of one, an inhibitor, a co-reactant or a by-product. The second reactant is a small molecule that stands for one site of a surface, and its other groups only cap the bonds that would go on into the solid. It's free in the gas, so it lacks the solid's stiffness, crowding and neighbouring sites, and a cap that bends round and binds can set a value or a trend. Each molecule is taken as a monomer, though some dimerise, as many of Al's do. The entropies and rates are those of two free molecules, so they don't give a chance of sticking to a surface. The reaction was listed by rule, so the same pair may react faster in another way, and its molecules may never have been made. A complex may be held by a cap, and needn't be the lowest. Formulas show which atoms were joined at the start, and no multiple bonds.", "method": {"program": "PySCF 2.15.1, in Gaussian basis sets with density fitting. Elements beyond Kr have scalar-relativistic core potentials, and lighter ones no relativity.", "search": "The learned potential OrbMol-v2 searched each molecule's shapes, conformers and spins. It sought the path from random guesses with the bonds half made, and by drawing the free molecules together, and followed each saddle down on both sides. Isomers of one complex are taken to interconvert freely.", "structures": "The lowest few forms of each molecule and the lowest path's saddles were relaxed in ωB97X-D3(BJ), in def2-TZVP with def2-SVP on C and H. So were that path's intermediates, and the reactants' complex and the deepest one where the potential binds them by over 34 kJ/mol, in one whole spin. That functional also gave the harmonic vibrations (by finite differences), the dipoles, the Mayer bond orders and the Hirshfeld charges, whose free atoms are spherical, spin-restricted Hartree–Fock ones.", "energies": "Single points on those structures in def2-TZVPD, with no counterpoise correction. ωB97M-V is the main method, and each molecule has the spin that is lowest in it. Open shells are unrestricted, and so is a singlet saddle, pair's complex or molecule with a partly filled d shell, where ωB97X-D3(BJ) finds that lower. Those states were tested for stability only in that functional, from which the others start. The d⁰ molecules of Cr, Ru and Os were tested too, unless a doubt says otherwise, but are taken as open shells only where all four functionals prefer that by 8 kJ/mol or more, since exact exchange favours it. Other singlet molecules are restricted and untested. r²SCAN has no exact exchange, and usually puts barriers too low. Spin–orbit coupling is left out, but for the levels of free O, OH and halogen atoms, which are from separate first-order PBE0 runs in our DFT code.", "thermal_terms": "Ideal gases at 1 bar, of rigid rotors with unscaled harmonic vibrations, each in one conformer. The entropy of modes under about 100 cm⁻¹ is damped by Grimme's formula. All the methods share these terms.", "rates": "Transition-state theory from the free reactants over each saddle, with Eckart's tunnelling. That is in series with their meeting, as hard spheres 5 Å across, and with the products' parting, by detailed balance with such a meeting (or for a single product, with its falling apart at kT/h). They're forward rates, in the limit of high pressure, with any complex in a steady state. An error of 10 kJ/mol changes one eightfold at 300 °C. The shared entropies' error can be tenfold too, and isn't in the spread."}, "known_errors": ["Against measurements on small molecules, ωB97M-V missed three of our five marks. Its reaction enthalpies are off by 7 kJ/mol on average (8%) in 27 cases with no transition metal, which passed, and by 20 (24%) in 14 with one, which missed. Its 16 rates of abstraction are off threefold on average, which passed. Its 12 other rates are off twentyfold, and their changes between like cases by 106%, which missed. The worst are its only two of transition metals: Ti(NMe2)4 with NH3 is ten million times too slow, for no known reason, and Fe(CO)4 with H2, which changes spin, 20,000 times too fast. Its 20 activation energies are off by 7 kJ/mol (42%), which missed. In that order CCSD(T), which lacks that Ti case, is off by 6%, 16%, elevenfold, eightfold and 21%. Four more cases have no calculated rate. Nearly all the rates are of silanes and germanes, and none is of Mo, W, Ru, Rh or Ir, nor of an exchange between centres, a silylation, an addition to an oxo or a transfer of O.", "In 47 random cases with a rate, most of them small, a separate search from other random starts gave one over ten times higher in 1 (2%), by 300,000 times, and over ten times lower in 2.", "DFT refines only the potential's lowest saddle for a stage, unless that fails. ", "No site's model was checked against a measurement on a surface. So a small difference between two sites may be chance."], "molecules": {"SiCl(CH3)3": {"spin": "singlet", "reacting_bonds": ["Si–Cl 2.08 Å, order 1.09"], "charges_e": ["Si +0.39"], "dipole_D": 2.32, "symmetry_number": 3}, "Si(OH)2(OSiH3)2": {"spin": "singlet", "reacting_bonds": ["H–O 0.96 Å, order 0.93"], "dipole_D": 1.16, "symmetry_number": 1}, "Si(CH3)3(OSi(OH)(OSiH3)2)": {"spin": "singlet", "reacting_bonds": ["Si–O 1.67 Å, order 1.02"], "charges_e": ["Si +0.46"], "dipole_D": 0.91, "symmetry_number": 1}, "HCl": {"spin": "singlet", "reacting_bonds": ["H–Cl 1.28 Å, order 0.99"], "dipole_D": 1.26, "symmetry_number": 1}}, "reaction_enthalpy_at_298_K_kJ_mol": {"ωB97M-V": -19.0, "PW6B95-D3(BJ)": -19.2, "PBE0-D3(BJ)": -14.5, "r²SCAN-D4": -17.4, "range": "4.7 kJ/mol, 27% of their mean size", "signs": "agree"}, "of_which_zero_point_kJ_mol": -9.6, "reaction_entropy_at_298_K_J_mol_K": -26.5, "ωB97M-V_reaction_free_energy_at_1_bar_kJ_mol": {"100 °C": -8.1, "200 °C": -4.0, "300 °C": 0.3, "400 °C": 4.7}, "paths": [{"whole_spin": "singlet", "tries": 224, "path": "The lowest found. A lower one may exist.", "stages": [{"saddle_between": "the reactants' complex and the products' complex, by descents on the potential, whose saddle is like this one", "imaginary_mode_cm-1": "166i", "enthalpy_over_the_free_reactants_at_298_K_kJ_mol": {"ωB97M-V": 93.0, "PW6B95-D3(BJ)": 90.1, "PBE0-D3(BJ)": 97.1, "r²SCAN-D4": 95.7, "range": "7.0 kJ/mol, 7% of their mean size", "signs": "agree"}, "of_which_zero_point_kJ_mol": 9.6, "entropy_at_298_K_J_mol_K": -213.0, "parting": ["Si–Cl 2.51 Å, order 0.57", "H–O 0.98 Å, order 0.84"], "forming": ["Si–O 2.00 Å, order 0.55", "H–Cl 2.19 Å, order 0.09"], "charge_on_the_first_reactants_atoms_e": -0.13, "structure_Å": "C 0.00 0.00 0.00; H -0.40 -1.02 -0.12; H 0.76 0.01 0.80; H 0.51 0.29 -0.93; Si -1.34 1.23 0.45; C -2.45 0.64 1.82; H -2.94 -0.31 1.56; H -3.23 1.38 2.06; H -1.84 0.49 2.72; C -0.30 2.68 1.04; H -0.89 3.52 1.43; H 0.36 3.05 0.24; H 0.36 2.32 1.85; Cl -2.63 0.14 -1.41; O -0.76 2.51 -2.35; H -0.98 1.58 -2.53; Si -2.01 3.37 -1.76; O -2.56 2.62 -0.33; H -3.31 2.05 -0.58; O -1.51 4.83 -1.36; Si -0.19 5.77 -1.06; H -0.27 6.97 -1.93; H -0.21 6.18 0.36; H 1.05 5.01 -1.35; O -3.29 3.43 -2.72; Si -4.05 2.51 -3.87; H -4.61 3.44 -4.88; H -3.08 1.59 -4.51; H -5.15 1.74 -3.23"}]}], "rates": {"°C": [100, 200, 300, 400], "log10_rate_constant_cm3_per_molecule_and_s": {"ωB97M-V": [-30.6, -27.8, -25.9, -24.5], "PW6B95-D3(BJ)": [-30.2, -27.4, -25.6, -24.3], "PBE0-D3(BJ)": [-31.2, -28.2, -26.2, -24.8], "r²SCAN-D4": [-31.0, -28.0, -26.1, -24.7], "range": [1.0, 0.8, 0.6, 0.5]}, "ωB97M-V_log10_chance_per_collision": [-21.1, -18.2, -16.4, -15.1], "ωB97M-V_limited_at_300_°C_by": "a saddle", "ωB97M-V_tunnelling_factor_at_the_highest_saddle": [1.0, 1.0, 1.0, 1.0]}, "run_times": ["search over shapes, conformers and spins, with the learned potential OrbMol-v2, 3 runs (2 to 15 atoms): 10 to 82 s each on 4 vCPUs (AMD EPYC).", "ωB97X-D3(BJ) relaxations and vibrations, and single points in four functionals, in PySCF, 2 runs (14 to 15 atoms): 279 to 1,181 s each on 8 vCPUs (AMD EPYC, Intel Xeon).", "search over shapes, conformers and spins, with the learned potential OrbMol-v2 (27 atoms): 154 s on 16 vCPUs (AMD EPYC).", "ωB97X-D3(BJ) relaxations and vibrations, and single points in four functionals, in PySCF (27 atoms): 2,487 s on 16 vCPUs (AMD EPYC).", "ωB97X-D3(BJ) relaxations and vibrations, and single points in four functionals, in PySCF (2 atoms): 8 s on 4 vCPUs (AMD EPYC).", "search for a reaction's path, with the learned potential OrbMol-v2, 2 runs (29 atoms): 881 to 1,585 s each on 16 vCPUs (AMD EPYC, Intel Xeon).", "ωB97X-D3(BJ) saddle search and vibrations, and single points in four functionals, in PySCF (29 atoms): 2,265 s on 32 vCPUs (AMD EPYC)."]}